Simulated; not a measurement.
{"formula": "Sr4AlGe3", "space_group": "Pmm2", "property": "orbital make-up of the electronic states", "method": {"name": "r²SCAN, with Löwdin's projections of the states", "program": "our DFT code", "known_error": "In our tests on 61 crystals, our DFT code and VASP agreed within 0.05 eV on a centre and 1 point on a share nine times in ten, but another choice of orbitals often changes a share by 10 to 60% of itself, and typically moves a centre by 0.1 eV, or by 0.3 for an early metal's d and 0.7 for a metal's p."}, "notes": ["Our DFT code projects the states on free atoms' orbitals, made orthogonal by Löwdin's method, and our own script averages over energy, so counts and shares are approximate.", "A shell's centre is the mean energy of the middle 80% of its filled states, over all its element's atoms, and its marks are the means around their 10% and 90% points. Its count includes its share of the bonds, so a formally empty shell has one too.", "Energies are from the Fermi level, and states are counted down to −17 eV. A shell may have gaps between its marks, so its centre is a mean and needn't be a level. Weight in a distant band can pull a mark far out, and the centre too.", "Densities of states are of both spins, and are converged to about 5%, except beside narrow peaks and in dips. Those at the Fermi level are averaged over about 0.1 eV, so beside a steep edge they take in its tail.", "The rest of the states lies in shells that aren't named, such as most elements' outer s, or in no orbital, as between the atoms. Most metals' empty p shells aren't projected on, so their neighbours' counts and shares take in part of that weight.", "The empty d shell of Sr is projected on for the shares, and not for the counts.", "The d shell of Sr is wide enough to take in part of the neighbours' states, so its weight at the Fermi level can be too high."], "values": {"filled_shells": {"Al 3p": {"electrons_per_atom": 2.8, "centre_eV": -1.61, "lower_mark_eV": -6.0, "upper_mark_eV": -0.3}, "Ge 4s": {"electrons_per_atom": 1.6, "centre_eV": -8.27, "lower_mark_eV": -10.1, "upper_mark_eV": -4.9}, "Ge 4p": {"electrons_per_atom": 3.6, "centre_eV": -2.1, "lower_mark_eV": -4.8, "upper_mark_eV": -0.8}}, "states_at_the_fermi_level_per_eV_per_atom": 0.26, "mean_states_per_eV_per_atom_in_ranges_from_the_fermi_level": {"−1.5 to 0 eV": 0.55, "−0.3 to 0 eV": 0.26, "0 to 0.3 eV": 0.29, "0 to 1.5 eV": 0.53}, "shares_at_the_fermi_level_percent": {"Sr 4d": 50, "Al 3p": 22, "Ge 4p": 20, "Ge 4s": 2, "the rest": 6}, "states_at_the_fermi_level_per_eV_per_atom_of_its_element": {"Sr 4d": 0.26, "Al 3p": 0.46, "Ge 4s": 0.013, "Ge 4p": 0.14}}, "structure": {"cell": {"a": 4.252, "b": 4.834, "c": 11.62}, "sites": [["Sr", "1a", 0, 0, 0], ["Sr", "1b", 0, 0.5, 0.4882], ["Sr", "1c", 0.5, 0, 0.2676], ["Sr", "1d", 0.5, 0.5, 0.7725], ["Al", "1a", 0, 0, 0.6904], ["Ge", "1b", 0, 0.5, 0.2013], ["Ge", "1c", 0.5, 0, 0.5595], ["Ge", "1d", 0.5, 0.5, 0.065]], "relaxed_in": "r²SCAN", "starting_structure": "a guess, made by putting other elements into a structure that a learned potential had relaxed, and scaling its cell"}, "ground_state": {"method": "r²SCAN", "program": "our DFT code", "energy_above_hull_meV_per_atom": 25, "magnetic_order": "none"}, "notes_on_the_results": {"notes": ["Within 1.5 eV of the Fermi level the density of states, per eV and atom and averaged over about 0.1 eV, is highest (0.90) at −1.25 eV. It stays above half of that from −2.38 to −0.58 eV, which reaches beyond those 1.5 eV. Within 1.5 eV of the Fermi level it is lowest (0.26) at the Fermi level."]}, "run_times": {"this_property": ["Our DFT code, r²SCAN single point with density of states, 2 runs (8 atoms, 192 k-points, 1,344-point k-mesh for the density of states): 38 to 46 s each on 16 vCPUs (AMD EPYC).", "Of these, the runs added for the analysis of the shells (methods run: r²SCAN) used 10 vCPU-minutes.", "Of these, the runs added for the analysis of the Fermi level (methods run: r²SCAN) used 12 vCPU-minutes.", "A calculation may also rest on runs that weren't added for it."]}}